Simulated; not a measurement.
{"formula": "La21Mo8C12Bi7", "space_group": "Fm-3m", "property": "magnetic ground state among collinear orders", "method": {"name": "r²SCAN", "program": "dft", "known_error": "On metals with no moment on V to Ni or in an f shell in our tests, it told rightly whether a magnet has a net moment or is an antiferromagnet in 4 of 7, gave moments to 7 of 18 that have no magnetic order, and made weak magnets' moments several times too large. Its competing phases and elements may have used any of our builds. Put on one zero, their energies agreed within 0.13 meV per atom in nine of ten, but about one magnetic run in fifty ended in another state."}, "notes": ["The moments are spins alone, and a site's is that within a sphere whose radius is about 0.4 of its atom's shortest bond.", "A label such as La1 counts that element's sites, in the structure's order.", "The values with spin–orbit coupling rest on a further run, with no atom moved and the spins started along c. All the others leave it out.", "r²SCAN can give a metal moments that are too large, or that the real one lacks, and can choose the wrong order."], "caution": "Some of these results are doubtful; see the notes after them.", "structure": {"cell": {"a": 16.966}, "sites": [["La", "4a", 0, 0, 0], ["La", "32f", 0.1331, 0.1331, 0.1331], ["La", "48i", 0.5, 0.1707, 0.1707], ["Mo", "32f", 0.3055, 0.3055, 0.3055], ["C", "48g", 0.0998, 0.25, 0.25], ["Bi", "4b", 0.5, 0.5, 0.5], ["Bi", "24e", 0.2087, 0, 0]], "relaxed_in": "r²SCAN", "starting_structure": "a guess, made by putting other elements into another crystal's structure, and relaxing or resizing it with learned potentials"}, "values": {"magnetic_order": "antiferromagnetic", "kind_of_order_is_decided_in_this_method": false, "net_moment_μB_per_formula_unit": 0.0, "site_moments_μB": {"La1": [0.53, -0.53], "La2": [0.05, -0.05, 0.01, -0.01], "Mo": [0.06, -0.06, 0.0]}, "with_spin_orbit": {"sizes_of_spin_moments_μB": {"La": {"from": 0.0, "to": 0.54}}}, "without_it_on_the_same_k_points": {"sizes_of_spin_moments_μB": {"La": {"from": 0.0, "to": 0.53}}}, "list_of_orders": [{"order": "parallel spins", "energy_meV_per_magnetic_atom": 0}, {"order": "the ground state's order (spins opposed in half of the La1–La1 pairs at 11.99 Å)", "energy_meV_per_magnetic_atom": 0.9}, {"order": "spins opposed in 2/3 of the La1–La1 pairs at 11.99 Å", "energy_meV_per_magnetic_atom": 10.8}, {"order": "no moments", "energy_meV_per_magnetic_atom": 61}]}, "ground_state": {"method": "r²SCAN", "program": "dft", "energy_above_hull_meV_per_atom": 0}, "notes_on_the_results": {"notes": ["By their coarse meshes of k-points, the list's energies can be several meV off.", "The magnetic order is undecided, since the orders that were compared may have ended in different structures or states. The values are for the one that ends lowest. Spins are opposed in half of the La1–La1 pairs at 12.00 Å and in all at 16.97 Å. The spins form alternating (111) layers, 9.8 Å apart.", "This is the lowest state found from four collinear starts. The list's distances and energies, per magnetic atom, are from rougher runs with fewer k-points, on the structure to which parallel spins first relaxed. With the two compared states relaxed and with the full k-points, this state lies 15.8 meV per magnetic atom below parallel spins. The atoms that count as magnetic here are 5% of the La.", "Parallel spins gain 7.3 meV per magnetic atom by a distortion that changes the crystal's symmetry, to which an opposed order led, and the comparison allows for that.", "In its magnetic order, a distortion shifts atoms by up to 0.03 Å, which is averaged out in the structure that is given.", "The spins lie far apart for so large a coupling. So the final difference probably comes from a distortion or a state that only one of the orders reached."]}}